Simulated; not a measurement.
{"formula": "Y8S7", "space_group": "Fm-3m", "property": "orbital make-up of the electronic states", "method": {"name": "r²SCAN, with Löwdin's projections of the states", "program": "our DFT code", "known_error": "In our tests on 61 crystals, our DFT code and VASP agreed within 0.05 eV on a centre and 1 point on a share nine times in ten, but another choice of orbitals often changes a share by 10 to 60% of itself, and typically moves a centre by 0.1 eV, or by 0.3 for an early metal's d and 0.7 for a metal's p."}, "notes": ["Our DFT code projects the states on free atoms' orbitals, made orthogonal by Löwdin's method, and our own script averages over energy, so counts and shares are approximate.", "A shell's centre is the mean energy of the middle 80% of its filled states, over all its element's atoms, and its marks are the means around their 10% and 90% points. Its count includes its share of the bonds, so a formally empty shell has one too.", "Energies are from the Fermi level, and states are counted down to −17 eV. A shell may have gaps between its marks, so its centre is a mean and needn't be a level. Weight in a distant band can pull a mark far out, and the centre too.", "Densities of states are of both spins, and are converged to about 5%, except beside narrow peaks and in dips. Those at the Fermi level are averaged over about 0.1 eV, so beside a steep edge they take in its tail.", "The rest of the states lies in shells that aren't named, such as most elements' outer s, or in no orbital, as between the atoms. Most metals' empty p shells aren't projected on, so their neighbours' counts and shares take in part of that weight.", "The d shell of Y is wide enough to take in part of the neighbours' states, so its weight in the filled states and at the Fermi level can be too high."], "structure": {"cell": {"a": 11.004}, "sites": [["Y", "8c", 0.25, 0.25, 0.25], ["Y", "24e", 0.2471, 0, 0], ["S", "4a", 0, 0, 0], ["S", "24d", 0, 0.25, 0.25]], "relaxed_in": "r²SCAN", "starting_structure": "a guess, made by putting other elements into another crystal's structure, and relaxing or resizing it with learned potentials"}, "values": {"filled_shells": {"Y 4d": {"electrons_per_atom": 2.2, "centre_eV": null, "lower_mark_eV": null, "upper_mark_eV": -0.4}, "S 3p": {"electrons_per_atom": 4.6, "centre_eV": -5.57, "lower_mark_eV": -6.6, "upper_mark_eV": -4.7}}, "states_at_the_fermi_level_per_eV_per_atom": 0.54, "mean_states_per_eV_per_atom_in_ranges_from_the_fermi_level": {"−1.5 to 0 eV": 0.39, "−0.3 to 0 eV": 0.4, "0 to 0.3 eV": 0.58, "0 to 1.5 eV": 0.58}, "shares_at_the_fermi_level_percent": {"Y 4d": 84, "S 3p": 7, "the rest": 9}, "states_at_the_fermi_level_per_eV_per_atom_of_its_element": {"Y 4d": 0.85, "S 3p": 0.083}}, "ground_state": {"method": "r²SCAN", "program": "our DFT code", "energy_above_hull_meV_per_atom": 2, "magnetic_order": "none"}, "notes_on_the_results": {"notes": ["Part of Y 4d lies far down, among the s bands, which pull its lower mark down to −10.8 eV, and can pull its centre too, which comes out at −3.61 eV, so neither is given as a value.", "Within 1.5 eV of the Fermi level the density of states, per eV and atom and averaged over about 0.1 eV, is highest (0.73) at −1.40 eV. It stays above half of that from −1.58 to −1.27 eV, which reaches beyond those 1.5 eV. Within 1.5 eV of the Fermi level it is lowest (0.22) at −0.35 eV."]}, "run_times": {"this_property": ["Our DFT code, r²SCAN single point with density of states (15 atoms, 6×6×6 k-mesh, 11×11×11 k-mesh for the density of states): 14 s on 16 vCPUs (AMD EPYC)."]}}